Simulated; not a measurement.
{"formula": "K3Po2", "space_group": "C2/c", "property": "orbital make-up of the electronic states", "method": {"name": "r²SCAN+rVV10, with Löwdin's projections of the states", "program": "our DFT code", "known_error": "In our tests on 61 crystals, our DFT code and VASP agreed within 0.05 eV on a centre and 1 point on a share nine times in ten, but another choice of orbitals often changes a share by 10 to 60% of itself, and typically moves a centre by 0.1 eV, or by 0.3 for an early metal's d and 0.7 for a metal's p."}, "notes": ["Our DFT code projects the states on free atoms' orbitals, made orthogonal by Löwdin's method, and our own script averages over energy, so counts and shares are approximate.", "A shell's centre is the mean energy of the middle 80% of its filled states, over all its element's atoms, and its marks are the means around their 10% and 90% points. Its count includes its share of the bonds, so a formally empty shell has one too.", "Energies are from the Fermi level, and states are counted down to −17 eV. A shell may have gaps between its marks, so its centre is a mean and needn't be a level. Weight in a distant band can pull a mark far out, and the centre too.", "Densities of states are of both spins, and are converged to about 5%, except beside narrow peaks and in dips. Those at the Fermi level are averaged over about 0.1 eV, so beside a steep edge they take in its tail.", "The empty d shell of K isn't projected on, though those of Ca, Sr and Ba are. So the other atoms' figures take in part of that weight, and can read up to about a fifth higher than they would beside one of those three.", "The rest of the states lies in shells that aren't named, such as most elements' outer s, or in no orbital, as between the atoms. Most metals' empty p shells aren't projected on, so their neighbours' counts and shares take in part of that weight.", "These states are calculated without spin–orbit coupling, which would split Po 6p.", "The remaining notes are on the crystal's structure and ground state.", "Nearly all the compounds of Po from which the hull is built are copies of like elements' compounds, so a missing competing phase is likelier than usual."], "caution": "Some of these results are doubtful; see the notes after them.", "structure": {"cell": {"a": 9.519, "b": 9.537, "c": 9.207, "beta": 107.6}, "sites": [["K", "4e", 0, 0.1259, 0.25], ["K", "8f", 0.1984, 0.4373, 0.9812], ["Po", "8f", 0.1274, 0.2283, 0.6375]], "relaxed_in": "r²SCAN+rVV10", "starting_structure": "a guess, made by putting other elements into another crystal's structure, with its cell estimated from like compounds, by learned potentials and a fit to DFT's volumes"}, "values": {"filled_shells": {"K 3p": {"electrons_per_atom": 6.0, "centre_eV": -15.09, "lower_mark_eV": -15.2, "upper_mark_eV": -15.0}, "Po 6p": {"electrons_per_atom": 5.0, "centre_eV": -1.96, "lower_mark_eV": -3.0, "upper_mark_eV": -1.1}}, "states_at_the_fermi_level_per_eV_per_atom": 0.098, "mean_states_per_eV_per_atom_in_ranges_from_the_fermi_level": {"−1.5 to 0 eV": 0.34, "−0.3 to 0 eV": 0.073, "0 to 0.3 eV": 0.083, "0 to 1.5 eV": 0.14}, "shares_at_the_fermi_level_percent": {"Po 6p": 91, "the rest": 9}, "states_at_the_fermi_level_per_eV_per_atom_of_its_element": {"Po 6p": 0.22}}, "ground_state": {"method": "r²SCAN+rVV10", "program": "our DFT code", "energy_above_hull_meV_per_atom": 41, "magnetic_order": "none"}, "notes_on_the_results": {"notes": ["Averaged over about 0.1 eV, the curve that gives the ranges' means has 0.012 at its own Fermi level, so the figures at the Fermi level depend much on how the states are smeared and sampled.", "Within 1.5 eV of the Fermi level the density of states, per eV and atom and averaged over about 0.1 eV, is highest (1.08) at −1.40 eV. It stays above half of that from −2.88 to −1.18 eV, which reaches beyond those 1.5 eV. Within 1.5 eV of the Fermi level it is lowest (0.012) at the Fermi level.", "The remaining notes are on the crystal's structure and ground state.", "The ground state's bands, in r²SCAN+rVV10, touch or overlap only slightly, and that functional can close a real gap.", "Spin–orbit coupling takes the ground state's density of states at the Fermi level from 0.10 to 0.13 per eV per atom."]}, "run_times": {"this_property": ["Our DFT code, r²SCAN+rVV10 single point with density of states (10 atoms, 144 k-points, 800-point k-mesh for the density of states): 72 s on 16 vCPUs (Intel Xeon)."]}}